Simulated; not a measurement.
{"material": "Cm B₄C(010) on Fd-3m Si(111)", "family": "junctions of semiconductors and insulators", "design": {"substrate": "Si", "film": "B4C", "fit": 1}, "method": "One abrupt interface between two stoichiometric slabs in vacuum, at 0 K, with the film strained to the substrate. Indices are on the axes of each space group's standard setting. Each crystal was relaxed beforehand in r²SCAN+rVV10 in VASP. The learned potential PET-MAD ranked its faces and endings, and with D3 chose the arrangement, and but for magnetic metals and some other magnets set the film's thinning and inner displacements and each slab's far face, which DFT holds as they are. r²SCAN+rVV10 in our DFT code (PAW, 480 eV, dipole correction) relaxed up to 6 Å on each side of the interface, and the same atoms of each slab alone, for up to three pairs of endings. The values are those of the pair with the highest work of separation less the cost of its two cuts, which is the potential's less what the bare slabs gain in DFT. A bare slab of diamond, Si, Ge or SiC is then run again, as a single point, from parallel and opposed spins on its atoms that lack a fourth neighbour. If that lowers it by over 0.02 J/m², the joined cell is run from the same start. Where the other side then takes up moments, its bare slab is run from those. A cell that spin lowers by over 0.005 J/m², and leaves with a force of over 0.3 eV/Å, is relaxed again with it, and each cell's lowest state counts. That is done for the first pair of endings, and for any other that trails it by less than the first's bare slabs gain plus 0.15 J/m², and their ranking then counts each joined cell's gain too. Band edges are those of the unstrained bulk crystals in HSE06, plus any spin–orbit shift, lined up by the atoms' potentials in each slab's middle, and followed to the interface along any field there.", "check_against_measurements": {"summary": "The valence offsets were compared with published measurements on 103 pairs, whatever face was measured, and the conduction offsets on 40, many of them derived from measured gaps. They were 0.91 and 0.93 eV off (root mean square). Half of the valence offsets were within 0.38 eV, but 19 missed by over 1 eV, and the worst by 3.9 eV. Sorted afterwards, those with a face that is said to be made neutral by a partly filled plane, or with a warning of a field, did no better than predicting no change, and those with a gap of over 6 eV were about 1.2 eV off. The work and the dipole are unchecked. About a fifth of the library was added after this comparison: most of its magnets, ordered alloys and semimetals, every crystal of over 24 atoms, and those with Pr, Nd or a noble gas.", "properties": {"valence offset": {"bar": "missed, with a mean error in a change of 0.92 eV, against a bar of 0.35 and 1.76 for predicting no change", "least_change_taken_as_resolved": "0.95 eV"}, "conduction offset": {"bar": "missed, with a mean error in a change of 0.70 eV, against a bar of 0.35 and 1.42 for predicting no change", "least_change_taken_as_resolved": "0.95 eV"}}}, "known_limit": "Our DFT code often warns that a k-mesh, which is shifted off Γ, lacks the crystal's symmetry. For 107 bulk crystals with that warning, the HSE06 gaps were within 0.1 eV of VASP's. Its effect on the slabs is untested.", "warnings": ["B₄C is a small ordered cell, which stands for a crystal whose mixed atoms are usually disordered. Its gap and band edges may differ from a random one's by a few tenths of an eV.", "Real boron carbide's gap is much narrower than any ordered cell's.", "Nothing tests how far the two crystals would react in time, or whether this interface could be grown. Other faces, endings or oxygen contents can give very different values."], "caution": "Some of these results are doubtful; see the notes after them.", "substrate": {"formula": "Si", "space_group": "Fd-3m", "lattice_lengths_A": [5.431, 5.431, 5.431], "face": "(111)", "cells_in_the_ending": 1, "outer_planes_before_relaxing": "Si, Si at 0.8 Å", "hse06_gap_eV": 1.12, "r2scan_rvv10_gap_without_spin_orbit_coupling_eV": 0.72, "spin_orbit_coupling_included": false, "bare_ionisation_energy_eV": 5.17, "bare_electron_affinity_eV": 4.05}, "film": {"formula": "B4C", "space_group": "Cm", "lattice_lengths_A": [8.747, 5.592, 5.041], "face": "(010)", "cells_in_the_ending": 1, "outer_planes_before_relaxing": "B₂, B₂ at 0.5 Å, B₄C₃ at 1.4 Å, B₂ at 2.3 Å", "on_the_relaxed_bare_face": "each element's outermost atom lies at a depth of 0.0 Å for B and 1.3 Å for C", "note": "The lattice lengths are the unstrained crystal's, and the bare levels the strained film's.", "hse06_gap_eV": 3.78, "r2scan_rvv10_gap_without_spin_orbit_coupling_eV": 3.19, "spin_orbit_coupling_included": false, "bare_ionisation_energy_eV": 6.1, "bare_electron_affinity_eV": 2.32}, "fit": "2 cells of B₄C(010) on 6 of Si(111), with [101] along [10-1], in 76.6 Å² and 282 atoms; the film is strained by +3.8% and −4.5% in the plane and +0.2% along its normal", "values": {"valence_offset_eV": null, "conduction_offset_eV": null, "work_of_separation_J_per_m2": null, "shortest_distance_across_A": null, "interface_dipole_eV": null, "alignment": null}, "standard_errors": {}, "definitions": {"valence_offset_eV": "The film's valence edge less the substrate's.", "conduction_offset_eV": "The film's conduction edge less the substrate's.", "work_of_separation_J_per_m2": "The energy to part the interface into two relaxed slabs, with the film still strained.", "shortest_distance_across_A": "The shortest distance between an atom of the substrate and one of the film.", "interface_dipole_eV": "How far joining raises the film's levels against the substrate's, from where a common vacuum level puts them."}, "search": ["Si ends, before relaxing and in one cell of its face, in Si, Si at 0.8 Å", "B₄C ends, before relaxing and in one cell of its face, in B₂, B₂ at 0.5 Å, B₄C₃ at 1.4 Å, B₂ at 2.3 Å", "the far face of Si, away from the interface, is capped with hydrogen, which the count of atoms includes"], "other_endings": [], "bonding": null, "structure": {"cell_A": [[-7.681, 0.0, 0.0], [1.92, -9.977, 0.0], [0.0, 0.0, 56.0]], "symbols": "Si Si Si Si Si Si Si Si Si Si Si Si Si Si Si Si H Si Si Si Si Si Si Si Si Si Si Si Si Si Si Si Si H Si Si Si Si Si Si Si Si Si Si Si Si Si Si Si Si H Si Si Si Si Si Si Si Si Si Si Si Si Si Si Si Si H Si Si Si Si Si Si Si Si Si Si Si Si Si Si Si Si H Si Si Si Si Si Si Si Si Si Si Si Si Si Si Si Si H B B B B B B B B C C C B B B B B B B B B B B B C C C B B B B B B B B B B B B C C C B B B B B B B B B B B B C C C B B B B B B B B B B B B C C C B B B B B B B B B B B B C C C B B B B B B B B B B B B C C C B B B B B B B B B B B B C C C B B B B B B B B B B B B C C C B B B B B B B B B B B B C C C B B B B B B B B B B B B C C C B B B B B B B B B B B B C C C B B B B", "substrate_atoms": 102, "positions_from_the_learned_potential_A": [[-3.83, -6.65, 8.36], [-1.91, -5.54, 9.12], [-1.91, -5.54, 11.47], [-3.83, -4.43, 12.25], [-3.84, -4.43, 14.6], [-3.84, -6.65, 15.38], [-3.84, -6.65, 17.73], [-1.92, -5.54, 18.52], [-1.92, -5.54, 20.87], [-3.84, -4.43, 21.65], [-3.84, -4.43, 24.0], [-3.84, -6.65, 24.79], [-3.85, -6.82, 27.19], [-2.03, -5.6, 28.05], [-2.19, -5.3, 30.42], [-4.15, -4.02, 31.12], [-3.83, -6.65, 6.87], [-5.75, -3.32, 8.36], [-3.83, -2.21, 9.12], [-3.83, -2.21, 11.47], [-5.75, -1.11, 12.25], [-5.76, -1.11, 14.6], [-5.76, -3.33, 15.38], [-5.76, -3.33, 17.73], [-3.84, -2.22, 18.52], [-3.84, -2.22, 20.87], [-5.76, -1.11, 21.65], [-5.76, -1.11, 24.0], [-5.76, -3.33, 24.79], [-5.71, -3.25, 27.08], [-3.77, -2.17, 27.94], [-3.78, -1.89, 30.29], [-5.85, -0.8, 30.48], [-5.75, -3.32, 6.87], [0.01, -6.65, 8.36], [-5.75, -5.54, 9.12], [-5.75, -5.54, 11.47], [0.01, -4.43, 12.25], [-0.0, -4.43, 14.6], [0.0, -6.65, 15.38], [0.0, -6.65, 17.73], [-5.76, -5.54, 18.52], [-5.76, -5.54, 20.87], [0.0, -4.43, 21.65], [0.0, -4.43, 24.0], [0.0, -6.65, 24.79], [-0.06, -6.63, 27.18], [-5.74, -5.52, 27.6], [-5.77, -5.2, 29.82], [-0.05, -4.3, 30.68], [0.01, -6.65, 6.87], [-1.91, -3.32, 8.36], [0.01, -2.21, 9.12], [0.01, -2.21, 11.47], [-1.91, -1.11, 12.25], [-1.92, -1.11, 14.6], [-1.92, -3.33, 15.38], [-1.92, -3.33, 17.73], [-0.0, -2.22, 18.52], [-0.0, -2.22, 20.87], [-1.92, -1.11, 21.65], [-1.92, -1.11, 24.0], [-1.92, -3.33, 24.79], [-1.98, -3.41, 27.11], [-0.06, -2.25, 27.65], [-0.0, -2.12, 29.9], [-1.69, -1.08, 31.1], [-1.91, -3.32, 6.87], [-1.91, -9.97, 8.36], [0.01, -8.87, 9.12], [0.01, -8.87, 11.47], [-1.91, -7.76, 12.25], [-1.92, -7.76, 14.6], [-3.84, -0.0, 15.38], [-3.84, -0.0, 17.73], [-0.0, -8.87, 18.52], [-0.0, -8.87, 20.87], [-1.92, -7.76, 21.65], [-1.92, -7.76, 24.0], [-3.84, -0.0, 24.79], [-1.86, -9.92, 27.22], [0.1, -8.8, 28.12], [0.45, -8.7, 30.63], [-0.86, -7.64, 32.29], [-1.91, -9.97, 6.87], [-5.75, -9.97, 8.36], [-3.83, -8.87, 9.12], [-3.83, -8.87, 11.47], [-5.75, -7.76, 12.25], [-5.76, -7.76, 14.6], [-7.68, -0.0, 15.38], [-7.68, -0.0, 17.73], [-3.84, -8.87, 18.52], [-3.84, -8.87, 20.87], [-5.76, -7.76, 21.65], [-5.76, -7.76, 24.0], [-7.68, -0.0, 24.79], [-5.76, -9.96, 27.13], [-3.84, -9.09, 28.21], [-3.2, -7.41, 32.23], [-5.29, -7.11, 31.01], [-5.75, -9.97, 6.87], [-2.45, -3.18, 49.12], [-3.48, -1.93, 49.13], [-1.96, -1.68, 48.6], [-3.97, -3.43, 48.59], [-1.32, -3.15, 47.82], [-3.26, -0.77, 47.82], [-4.62, -1.92, 47.83], [-6.82, -2.54, 48.09], [-2.69, -4.2, 47.8], [-6.07, -1.41, 47.72], [0.12, -3.68, 47.73], [-4.1, -3.44, 46.88], [-1.85, -1.64, 46.89], [-6.71, -0.72, 46.48], [0.77, -4.35, 46.47], [-3.56, -1.85, 46.39], [-2.39, -3.23, 46.37], [-5.23, -4.15, 45.9], [-0.71, -0.93, 45.9], [-5.71, -0.65, 45.02], [-6.6, -3.28, 45.02], [-0.24, -4.43, 45.03], [-2.5, -5.07, 44.98], [-7.04, -1.68, 45.01], [-1.78, -3.85, 45.01], [-4.21, -1.28, 45.03], [-0.73, -0.93, 44.13], [-5.21, -4.14, 44.13], [-2.39, -3.22, 43.65], [-3.57, -1.85, 43.64], [0.75, -4.34, 43.6], [-6.71, -0.72, 43.59], [-1.85, -1.65, 43.11], [-4.09, -3.42, 43.11], [-1.38, -3.15, 42.22], [-3.26, -0.79, 42.22], [-4.58, -1.93, 42.22], [-6.87, -2.55, 42.22], [-2.72, -4.16, 42.22], [-6.12, -1.36, 42.22], [0.11, -3.78, 42.22], [-4.09, -3.42, 41.33], [-1.85, -1.65, 41.33], [-6.71, -0.72, 40.85], [0.76, -4.34, 40.84], [-3.57, -1.85, 40.79], [-2.39, -3.22, 40.78], [-5.21, -4.15, 40.31], [-0.73, -0.93, 40.31], [-5.7, -0.66, 39.42], [-6.62, -3.29, 39.42], [-0.26, -4.43, 39.42], [-2.55, -5.04, 39.42], [-7.04, -1.67, 39.42], [-1.8, -3.85, 39.42], [-4.21, -1.29, 39.42], [-0.73, -0.93, 38.53], [-5.21, -4.14, 38.52], [-2.39, -3.22, 38.05], [-3.57, -1.85, 38.04], [0.75, -4.34, 37.99], [-6.71, -0.72, 37.98], [-1.85, -1.65, 37.51], [-4.09, -3.42, 37.51], [-1.39, -3.14, 36.61], [-3.23, -0.8, 36.61], [-4.56, -1.94, 36.6], [-6.82, -2.56, 36.64], [-2.73, -4.17, 36.63], [-6.09, -1.36, 36.61], [0.1, -3.76, 36.62], [-4.08, -3.42, 35.72], [-1.86, -1.66, 35.7], [-6.72, -0.76, 35.23], [0.78, -4.31, 35.26], [-3.55, -1.84, 35.16], [-2.4, -3.24, 35.17], [-5.2, -4.13, 34.7], [-0.72, -0.97, 34.66], [-5.67, -0.6, 33.82], [-6.6, -3.32, 33.74], [-0.28, -4.47, 33.87], [-2.56, -5.03, 33.6], [-7.01, -1.67, 33.73], [-1.74, -3.97, 33.97], [-4.23, -1.15, 33.93], [-0.64, -0.87, 32.86], [-5.26, -4.27, 32.86], [0.72, -4.52, 32.46], [-6.62, -0.51, 32.35], [-1.49, -8.17, 49.12], [-2.52, -6.92, 49.13], [-1.0, -6.67, 48.6], [-3.01, -8.42, 48.59], [-0.36, -8.14, 47.82], [-2.3, -5.76, 47.82], [-3.66, -6.91, 47.83], [-5.86, -7.53, 48.09], [-1.73, -9.18, 47.8], [-5.11, -6.4, 47.72], [1.08, -8.67, 47.73], [-3.14, -8.43, 46.88], [-0.89, -6.63, 46.89], [-5.75, -5.71, 46.48], [1.73, -9.33, 46.47], [-2.6, -6.84, 46.39], [-1.43, -8.22, 46.37], [-4.27, -9.14, 45.9], [0.25, -5.92, 45.9], [-4.75, -5.64, 45.02], [-5.64, -8.27, 45.02], [0.72, -9.42, 45.03], [-3.46, -0.08, 44.98], [-6.08, -6.67, 45.01], [-0.82, -8.84, 45.01], [-3.25, -6.27, 45.03], [0.23, -5.92, 44.13], [-4.25, -9.13, 44.13], [-1.43, -8.21, 43.65], [-2.6, -6.84, 43.64], [1.71, -9.33, 43.6], [-5.75, -5.71, 43.59], [-0.89, -6.64, 43.11], [-3.13, -8.41, 43.11], [-0.42, -8.14, 42.22], [-2.3, -5.78, 42.22], [-3.62, -6.92, 42.22], [-5.91, -7.54, 42.22], [-1.76, -9.15, 42.22], [-5.16, -6.35, 42.22], [1.07, -8.77, 42.22], [-3.13, -8.41, 41.33], [-0.89, -6.64, 41.33], [-5.75, -5.71, 40.85], [1.72, -9.33, 40.84], [-2.61, -6.84, 40.79], [-1.43, -8.21, 40.78], [-4.25, -9.13, 40.31], [0.23, -5.92, 40.31], [-4.74, -5.65, 39.42], [-5.66, -8.27, 39.42], [0.7, -9.42, 39.42], [-3.51, -0.06, 39.42], [-6.08, -6.66, 39.42], [-0.84, -8.84, 39.42], [-3.25, -6.28, 39.42], [0.23, -5.92, 38.53], [-4.25, -9.13, 38.52], [-1.43, -8.21, 38.05], [-2.6, -6.84, 38.04], [1.71, -9.33, 37.99], [-5.75, -5.71, 37.98], [-0.89, -6.64, 37.51], [-3.13, -8.41, 37.51], [-0.43, -8.14, 36.61], [-2.29, -5.78, 36.61], [-3.6, -6.92, 36.61], [-5.86, -7.57, 36.66], [-1.75, -9.17, 36.61], [-5.14, -6.35, 36.65], [1.06, -8.77, 36.62], [-3.11, -8.42, 35.75], [-0.92, -6.64, 35.76], [-5.75, -5.7, 35.32], [1.71, -9.38, 35.28], [-2.6, -6.84, 35.15], [-1.43, -8.22, 35.17], [-4.27, -9.13, 34.8], [0.23, -5.92, 34.84], [-4.77, -5.66, 33.88], [-5.63, -8.26, 33.96], [0.75, -9.42, 33.82], [-3.43, -0.07, 33.61], [-6.1, -6.7, 34.01], [-0.75, -8.83, 33.79], [-3.3, -6.27, 33.76], [0.19, -6.09, 33.1], [-4.23, -8.98, 33.07], [-5.84, -9.2, 32.47], [-5.88, -5.92, 32.55]], "relaxed_positions_A": [[-3.83, -6.65, 8.36], [-1.91, -5.54, 9.12], [-1.91, -5.54, 11.47], [-3.83, -4.43, 12.25], [-3.84, -4.43, 14.6], [-3.84, -6.65, 15.38], [-3.84, -6.65, 17.73], [-1.92, -5.54, 18.52], [-1.92, -5.54, 20.87], [-3.84, -4.43, 21.65], [-3.84, -4.43, 24.0], [-3.84, -6.65, 24.79], [-3.85, -6.87, 27.19], [-2.04, -5.63, 28.04], [-2.19, -5.19, 30.38], [-4.16, -4.02, 31.16], [-3.83, -6.65, 6.87], [-5.75, -3.32, 8.36], [-3.83, -2.21, 9.12], [-3.83, -2.21, 11.47], [-5.75, -1.11, 12.25], [-5.76, -1.11, 14.6], [-5.76, -3.33, 15.38], [-5.76, -3.33, 17.73], [-3.84, -2.22, 18.52], [-3.84, -2.22, 20.87], [-5.76, -1.11, 21.65], [-5.76, -1.11, 24.0], [-5.76, -3.33, 24.79], [-5.71, -3.26, 27.08], [-3.78, -2.18, 27.95], [-3.78, -1.89, 30.3], [-5.87, -0.79, 30.47], [-5.75, -3.32, 6.87], [0.01, -6.65, 8.36], [-5.75, -5.54, 9.12], [-5.75, -5.54, 11.47], [0.01, -4.43, 12.25], [0.0, -4.43, 14.6], [0.0, -6.65, 15.38], [0.0, -6.65, 17.73], [-5.76, -5.54, 18.52], [-5.76, -5.54, 20.87], [0.0, -4.43, 21.65], [0.0, -4.43, 24.0], [0.0, -6.65, 24.79], [-0.05, -6.65, 27.17], [-5.72, -5.54, 27.6], [-5.76, -5.21, 29.81], [-0.02, -4.29, 30.7], [0.01, -6.65, 6.87], [-1.91, -3.32, 8.36], [0.01, -2.21, 9.12], [0.01, -2.21, 11.47], [-1.91, -1.11, 12.25], [-1.92, -1.11, 14.6], [-1.92, -3.33, 15.38], [-1.92, -3.33, 17.73], [0.0, -2.22, 18.52], [0.0, -2.22, 20.87], [-1.92, -1.11, 21.65], [-1.92, -1.11, 24.0], [-1.92, -3.33, 24.79], [-2.01, -3.44, 27.1], [-0.08, -2.29, 27.65], [-0.03, -2.11, 29.9], [-1.7, -1.07, 31.14], [-1.91, -3.32, 6.87], [-1.91, -9.97, 8.36], [0.01, -8.87, 9.12], [0.01, -8.87, 11.47], [-1.91, -7.76, 12.25], [-1.92, -7.76, 14.6], [-3.84, 0.0, 15.38], [-3.84, 0.0, 17.73], [0.0, -8.87, 18.52], [0.0, -8.87, 20.87], [-1.92, -7.76, 21.65], [-1.92, -7.76, 24.0], [-3.84, 0.0, 24.79], [-1.87, -9.94, 27.22], [0.08, -8.82, 28.11], [0.44, -8.7, 30.61], [-0.84, -7.6, 32.3], [-1.91, -9.97, 6.87], [-5.75, -9.97, 8.36], [-3.83, -8.87, 9.12], [-3.83, -8.87, 11.47], [-5.75, -7.76, 12.25], [-5.76, -7.76, 14.6], [-7.68, 0.0, 15.38], [-7.68, 0.0, 17.73], [-3.84, -8.87, 18.52], [-3.84, -8.87, 20.87], [-5.76, -7.76, 21.65], [-5.76, -7.76, 24.0], [-7.68, 0.0, 24.79], [-5.78, -9.99, 27.13], [-3.87, -9.14, 28.23], [-3.19, -7.38, 32.26], [-5.27, -7.11, 31.05], [-5.75, -9.97, 6.87], [-2.43, -3.16, 49.13], [-3.47, -1.91, 49.15], [-1.95, -1.66, 48.62], [-3.96, -3.41, 48.61], [-1.31, -3.13, 47.84], [-3.25, -0.75, 47.84], [-4.61, -1.9, 47.85], [-6.81, -2.52, 48.11], [-2.68, -4.17, 47.82], [-6.06, -1.39, 47.74], [0.13, -3.66, 47.74], [-4.09, -3.42, 46.9], [-1.84, -1.62, 46.91], [-6.7, -0.7, 46.5], [0.78, -4.32, 46.49], [-3.55, -1.83, 46.41], [-2.38, -3.21, 46.39], [-5.22, -4.13, 45.92], [-0.7, -0.91, 45.92], [-5.7, -0.63, 45.04], [-6.59, -3.26, 45.04], [-0.23, -4.41, 45.04], [-2.49, -5.05, 45.0], [-7.03, -1.66, 45.03], [-1.77, -3.83, 45.03], [-4.2, -1.26, 45.05], [-0.72, -0.91, 44.15], [-5.2, -4.12, 44.15], [-2.38, -3.2, 43.67], [-3.55, -1.83, 43.66], [0.76, -4.32, 43.62], [-6.7, -0.7, 43.6], [-1.84, -1.63, 43.13], [-4.08, -3.4, 43.13], [-1.37, -3.13, 42.24], [-3.25, -0.77, 42.24], [-4.57, -1.91, 42.24], [-6.86, -2.53, 42.24], [-2.7, -4.14, 42.24], [-6.1, -1.34, 42.24], [0.12, -3.76, 42.24], [-4.08, -3.4, 41.35], [-1.84, -1.63, 41.35], [-6.7, -0.7, 40.87], [0.77, -4.32, 40.86], [-3.56, -1.83, 40.81], [-2.38, -3.2, 40.8], [-5.2, -4.12, 40.33], [-0.72, -0.91, 40.33], [-5.69, -0.64, 39.44], [-6.61, -3.26, 39.43], [-0.25, -4.41, 39.44], [-2.54, -5.02, 39.44], [-7.02, -1.64, 39.44], [-1.78, -3.83, 39.44], [-4.2, -1.27, 39.44], [-0.72, -0.91, 38.55], [-5.2, -4.12, 38.54], [-2.38, -3.2, 38.07], [-3.55, -1.83, 38.06], [0.76, -4.32, 38.01], [-6.7, -0.7, 38.0], [-1.84, -1.63, 37.53], [-4.08, -3.4, 37.53], [-1.39, -3.11, 36.62], [-3.22, -0.78, 36.62], [-4.55, -1.93, 36.62], [-6.82, -2.55, 36.64], [-2.73, -4.15, 36.64], [-6.08, -1.34, 36.62], [0.11, -3.74, 36.64], [-4.06, -3.41, 35.73], [-1.85, -1.63, 35.72], [-6.7, -0.72, 35.25], [0.78, -4.31, 35.27], [-3.54, -1.82, 35.17], [-2.38, -3.2, 35.16], [-5.19, -4.11, 34.71], [-0.71, -0.95, 34.67], [-5.63, -0.57, 33.83], [-6.59, -3.3, 33.76], [-0.28, -4.46, 33.88], [-2.54, -4.99, 33.61], [-7.01, -1.64, 33.73], [-1.74, -3.91, 33.93], [-4.21, -1.17, 33.89], [-0.64, -0.85, 32.87], [-5.25, -4.25, 32.89], [0.74, -4.49, 32.48], [-6.62, -0.5, 32.36], [-1.47, -8.14, 49.13], [-2.51, -6.9, 49.15], [-0.99, -6.65, 48.62], [-3.0, -8.4, 48.61], [-0.35, -8.12, 47.84], [-2.29, -5.74, 47.84], [-3.65, -6.89, 47.85], [-5.85, -7.51, 48.11], [-1.72, -9.16, 47.82], [-5.1, -6.38, 47.74], [1.09, -8.65, 47.74], [-3.13, -8.41, 46.9], [-0.88, -6.61, 46.91], [-5.74, -5.69, 46.5], [1.74, -9.31, 46.49], [-2.59, -6.82, 46.41], [-1.42, -8.2, 46.39], [-4.26, -9.12, 45.92], [0.26, -5.9, 45.92], [-4.74, -5.62, 45.04], [-5.63, -8.25, 45.04], [0.73, -9.4, 45.04], [-3.45, -0.06, 45.0], [-6.07, -6.65, 45.03], [-0.81, -8.82, 45.03], [-3.24, -6.24, 45.05], [0.24, -5.9, 44.15], [-4.24, -9.11, 44.15], [-1.42, -8.19, 43.67], [-2.59, -6.81, 43.66], [1.72, -9.31, 43.62], [-5.74, -5.69, 43.6], [-0.88, -6.62, 43.13], [-3.12, -8.39, 43.13], [-0.41, -8.12, 42.24], [-2.29, -5.76, 42.24], [-3.61, -6.9, 42.24], [-5.9, -7.52, 42.24], [-1.74, -9.13, 42.24], [-5.14, -6.33, 42.24], [1.08, -8.75, 42.24], [-3.12, -8.39, 41.35], [-0.88, -6.62, 41.35], [-5.74, -5.69, 40.87], [1.73, -9.31, 40.86], [-2.6, -6.82, 40.81], [-1.42, -8.18, 40.8], [-4.24, -9.11, 40.33], [0.24, -5.9, 40.33], [-4.73, -5.63, 39.44], [-5.65, -8.25, 39.43], [0.71, -9.4, 39.44], [-3.5, -0.03, 39.44], [-6.06, -6.63, 39.44], [-0.82, -8.82, 39.44], [-3.24, -6.26, 39.44], [0.24, -5.9, 38.55], [-4.24, -9.11, 38.54], [-1.42, -8.19, 38.07], [-2.59, -6.81, 38.06], [1.72, -9.31, 38.01], [-5.74, -5.69, 38.0], [-0.88, -6.62, 37.53], [-3.12, -8.39, 37.53], [-0.43, -8.11, 36.63], [-2.27, -5.76, 36.63], [-3.59, -6.91, 36.63], [-5.85, -7.56, 36.66], [-1.76, -9.15, 36.63], [-5.12, -6.34, 36.67], [1.06, -8.75, 36.64], [-3.1, -8.4, 35.76], [-0.9, -6.61, 35.77], [-5.73, -5.66, 35.35], [1.72, -9.35, 35.29], [-2.59, -6.82, 35.18], [-1.42, -8.18, 35.17], [-4.25, -9.1, 34.81], [0.25, -5.91, 34.84], [-4.75, -5.63, 33.91], [-5.63, -8.23, 33.97], [0.74, -9.4, 33.84], [-3.42, -0.08, 33.58], [-6.09, -6.67, 34.02], [-0.77, -8.8, 33.79], [-3.28, -6.25, 33.79], [0.2, -6.05, 33.11], [-4.21, -8.96, 33.07], [-5.83, -9.18, 32.48], [-5.86, -5.9, 32.57]], "largest_force_eV_per_A": 0.075}, "spins_of_the_dangling_bonds": ["from a start with opposed spins, and in our DFT code's spheres, the 6 atoms with dangling bonds on Si's joining face keep 0.23 µB, of both signs, when it's bare, and next to none in the joined cell", "spin on the dangling bonds of its joining face lowers Si's bare slab by 0.21 J/m², once it's relaxed again", "B₄C takes up moments at its far face, away from the interface, once the joined cell has spin, so its bare slab was run from those too, and the joined cell's gain includes theirs", "B₄C's joining face magnetises too when it's bare, and its bare levels are those of that state", "spin lowers B₄C's bare slab by 0.09 J/m², once it's relaxed again, over both of its faces", "starting the dangling bonds with spin lowers the joined cell by 0.03 J/m²"], "notes_on_the_results": {"warnings": ["Alone, the slab of Si isn't fully reconstructed, and only its spins keep states out of the depths of its gap. Its bare levels, the dipole and the work may therefore be far from a real surface's, and so may the line-up where the crystals hardly bond.", "The slab of B₄C carries a field. The values are less sure for that.", "Alone, the slab of B₄C has states deep in its gap, as a face that isn't fully reconstructed does. Its bare levels, the dipole and the work may therefore be far from a real surface's, and so may the line-up where the crystals hardly bond.", "The joined cell has next to no gap in r²SCAN, so the offsets depend on how the states there are filled.", "The joined cell has rearranged, moving an atom of Si in Si by 2.6 Å, and another search could end elsewhere.", "The crystals have begun to react or mix, and the values include that. These atoms have lost at least half of their shortest bonds to their own crystal, and are bonded to the other: 1 Si of Si (from Si to C).", "The dangling bonds' spins were started only in the collinear ways that the method names, on structures that were found without them. r²SCAN often favours magnetism too much, and the real face may have none.", "DFT also relaxed another pair of endings, which ranked 0.88 J/m² behind before those spins were tried. That is more than the spins are likely to make up, so it wasn't run with them, and its values aren't given."], "why_null": "Values of work_of_separation_J_per_m2, valence_offset_eV, conduction_offset_eV, shortest_distance_across_A, interface_dipole_eV, alignment and bonding that aren't known to be sound are left out."}, "run_times": ["structure search with the learned potential PET-MAD and D3 (282 atoms): 759 s on 16 vCPUs (Intel Xeon).", "r²SCAN+rVV10 potentials and edges of a bulk crystal in our DFT code, 2 runs (2 to 15 atoms): 5 s each on 16 vCPUs (AMD EPYC, Intel Xeon).", "HSE06 band edges of a bulk crystal in our DFT code, 2 runs (2 to 15 atoms): 6 s each on 16 vCPUs (AMD EPYC, Intel Xeon).", "r²SCAN+rVV10 relaxation of a slab in our DFT code, 6 runs (102 to 282 atoms): 49 to 1,636 s each on 16 vCPUs (AMD EPYC, Intel Xeon).", "r²SCAN+rVV10 single point of a slab in our DFT code, 5 runs (102 to 282 atoms): 30 to 268 s each on 16 vCPUs (AMD EPYC).", "r²SCAN+rVV10 single point of a slab, from further starts of its spins, in our DFT code, 6 runs (102 to 282 atoms): 77 to 856 s each on 16 vCPUs (AMD EPYC, Intel Xeon).", "r²SCAN+rVV10 relaxation of a slab, from further starts of its spins, in our DFT code, 2 runs (102 to 180 atoms): 180 to 933 s each on 16 vCPUs (Intel Xeon).", "HSE06 band edges of Si, at listed points and over the zone, in our DFT code (2 atoms): 7 s on 16 vCPUs (AMD EPYC).", "HSE06 band edges of B₄C, at listed points and over the zone, in our DFT code (15 atoms): 14 s on 16 vCPUs (AMD EPYC)."]}